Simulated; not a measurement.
{"formula": "GdAt2Cl", "space_group": "C2/m", "property": "Bader charges", "method": {"name": "r²SCAN+rVV10, with Bader's analysis of the density", "program": "our DFT code", "known_error": "In our tests on over 100 crystals, our DFT code's and VASP's mean charges of an element differed by 0.01 e in the median, and by about 0.3 e at most, in perchlorates, where our DFT code's match a calculation with all the electrons."}, "notes": ["A Bader charge is not an oxidation state: in a salt it's usually smaller, and in an alloy it also counts how the atoms share the space.", "Our own script averages the atoms' charges, and gives any maximum of the density on a bond between two like atoms of a non-metal or metalloid to those atoms.", "The values leave out spin–orbit coupling.", "The remaining notes are on the crystal's structure and ground state.", "Nearly all the compounds of At from which the hull is built are copies of like elements' compounds, so a missing competing phase is likelier than usual.", "Spin–orbit coupling, left out unless a result names it, is strong in At. In our r²SCAN tests it raised four astatides' formation energies by 0.2 eV per At atom, lowered KAtF₄'s by as much, and narrowed the astatides' gaps by up to 0.9 eV.", "The gap in r²SCAN+rVV10 is typically 20 to 30% too narrow, by our tests.", "With spin–orbit coupling a gap in r²SCAN+rVV10 is usually too narrow, so it needn't be nearer the real one than the gap without.", "r²SCAN+rVV10 can choose the wrong magnetic order, or give one to a crystal that really has none."], "structure": {"cell": {"a": 7.669, "b": 12.645, "c": 7.481, "beta": 108.51}, "sites": [["Gd", "4g", 0, 0.1597, 0], ["At", "8j", 0.2509, 0.1664, 0.7406], ["Cl", "4i", 0.1895, 0, 0.209]], "relaxed_in": "r²SCAN+rVV10", "starting_structure": "a guess, made by putting other elements into another crystal's structure, with its cell estimated from like compounds, by learned potentials and a fit to DFT's volumes"}, "values": {"mean_charges_e": {"Gd": 1.9, "At": -0.59, "Cl": -0.72}, "mean_basin_volumes_Å3": {"Gd": 18.1, "At": 55.7, "Cl": 35.4}}, "ground_state": {"method": "r²SCAN+rVV10", "program": "our DFT code", "energy_above_hull_meV_per_atom": 45, "magnetic_order": "antiferromagnetic"}, "notes_on_the_results": {"notes": ["The basins leave out 4% of the cell, where the density is under 0.001 electrons per bohr³."]}, "run_times": {"this_property": ["Our DFT code, r²SCAN+rVV10 single point with Bader charges (8 atoms, 5×5×5 k-mesh, spin-polarised): 92 s on 16 vCPUs (Intel Xeon)."]}}